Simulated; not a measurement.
{"property": "segregation of a dopant, solute or vacancy to a planar fault", "host": "TiN", "host_structure": "rock-salt", "fault": "coherent twin boundary through the cations on (1 1 1)", "guest": "Nb on a site of Ti", "series": ["Guests on sites of Ti at the coherent twin boundary through the cations on (1 1 1) in rock-salt TiN"], "definition": "A segregation energy is that of the cell with the guest at a site, less that with it at the reference, 7.4 Å from the fault's middle. A negative one means that the fault binds the guest. The crystal is mirrored across the boundary.", "method": "r²SCAN, with plane waves and PAW, in a fixed periodic cell of 252 sites, in which the faults lie 17 Å apart and the guest 9.0 Å from its images. The learned potential PET-MAD, which knows no charge, relaxed 12 starts, with the guest or its neighbours pushed off each site. r²SCAN relaxed every atom, from each ideal site, keeping each start's symmetry. The plane waves faded out smoothly about a cutoff of 510 eV, with Gaussian smearing of 0.2 eV, and energies are taken to zero width. It was relaxed on 3×3×1 k-points, and its energy is on 8×8×2. The DFT code's search for lower electronic states ran on each final structure, on the coarser mesh, and included magnetic ones. PBEsol and RPBE repeated the main sites as single points on r²SCAN's structures, at 480 and 480 eV. The structures were scaled by 0.993 for PBEsol and 1.010 for RPBE, which brings the pure host to that functional's own volume. There is no spin–orbit coupling, and no vibration or temperature. Neighbours are listed out to 2.58 Å, or to 1.22 times the nearest one's distance if that is more. The guest was also pushed 0.3 Å and relaxed again, at the twin's own site along the normal and both ways in the plane, and at the farthest site along the normal.", "known_errors": "These segregation energies haven't been checked against measurements. Wider or longer cells, or denser k-meshes, moved the energies of ten substitutional solutes in nonmagnetic elemental metals by 0.005 eV (5%) on average, and at most by 0.02. Larger cells weren't tried in compounds. A search with three times the starts and no symmetry changed one of 13 cases drawn at random, none of them an interstitial, by over 0.01 eV. That was Ni in TiN, by 0.06, which can leave its site in several directions. A metal's expansion is an estimate, corrected by the finer mesh's stress and a guessed stiffness, and can differ by 0.05 Å from its relaxed structure's.", "segregation_energy_on_the_site_nearest_the_fault's_middle_eV": {"r2SCAN": -0.58, "PBEsol": -0.496, "RPBE": -0.479}, "agreement": "The methods agree on the sign. They span 0.101, or 19% of their mean size.", "sites": [{"height_ang": 0.0, "segregation_energy_eV": {"r2SCAN": -0.58, "PBEsol": -0.496, "RPBE": -0.479}, "r2SCAN": {"without_the_guest": {"neighbours_ang": "6 N at 2.159", "bader_charge_e": 1.68}, "neighbours_ang": "6 N at 2.178", "move_off_the_site_ang": 0.0, "bader_charge_e": 1.7, "segregation_on_the_coarser_mesh_eV": -0.555}}, {"height_ang": -2.48, "segregation_energy_eV": {"r2SCAN": 0.025, "PBEsol": 0.016, "RPBE": 0.017}, "r2SCAN": {"without_the_guest": {"neighbours_ang": "3 N at 2.096, 3 N at 2.116", "bader_charge_e": 1.88}, "neighbours_ang": "3 N at 2.149, 3 N at 2.157", "move_off_the_site_ang": 0.03, "bader_charge_e": 1.97, "segregation_on_the_coarser_mesh_eV": 0.032}}, {"height_ang": -4.94, "segregation_energy_eV": {"r2SCAN": -0.019}, "r2SCAN": {"without_the_guest": {"neighbours_ang": "3 N at 2.113, 3 N at 2.126", "bader_charge_e": 1.82}, "neighbours_ang": "3 N at 2.166, 3 N at 2.171", "move_off_the_site_ang": 0.01, "bader_charge_e": 1.86, "segregation_on_the_coarser_mesh_eV": -0.008}}, {"height_ang": -7.37, "role": "the reference", "stands_at_eV": 0.0, "r2SCAN": {"without_the_guest": {"neighbours_ang": "3 N at 2.111, 3 N at 2.120", "bader_charge_e": 1.83}, "neighbours_ang": "6 N at 2.163", "move_off_the_site_ang": 0.0, "bader_charge_e": 1.9}}], "change_in_the_fault's_energy_for_each_percent_of_those_sites_mJ_per_m2": {"about": "It's an estimate for dilute guests spread at random, with no segregation. One part sums the energies on the 3 atomic planes of Ti nearest the fault, and is uncertain by about 1.2, from the reference alone. The other is from the fault's own stress, as each per cent changes the lattice by +0.048%, taken as alike along all axes.", "r2SCAN": -7.9, "its_parts": {"from_the_sites": -11.0, "from_the_lattice": 3.1}}, "relaxation_volume_at_the_reference_from_the_cell's_pressure_r2SCAN_ang3": 2.7, "clean_fault_r2SCAN": {"energy_mJ_per_m2": 437, "expansion_along_the_normal_ang": 0.09, "volume_for_each_site_ang3": 9.53}, "perfect_crystal_r2SCAN": {"space_group": "Fm-3m (225)", "unstrained_cell_to_which_the_indices_refer": {"a_ang": 4.232, "b_ang": 4.232, "c_ang": 4.232, "alpha": 90.0, "beta": 90.0, "gamma": 90.0}, "bulk_modulus_at_fixed_shape_and_sites_GPa": 296}, "structures_r2SCAN": {"about": "The atoms are those nearest the guest, in Å from it, with z along the fault's normal.", "cell_ang": [[8.978, 0.0, 0.0], [-4.489, 7.775, 0.0], [0.0, 0.0, 34.388]], "at_a_height_of_0.0_ang": ["Nb 0.000 0.000 0.000", "N -1.507 -0.870 -1.310", "N -1.507 -0.870 1.310", "N 0.000 1.740 -1.310", "N 0.000 1.740 1.310", "N 1.507 -0.870 -1.310", "N 1.507 -0.870 1.310", "Ti 1.503 2.590 0.000", "Ti -1.491 -2.596 0.000", "Ti 2.994 0.007 0.000", "Ti 1.491 -2.596 0.000", "Ti -2.994 0.007 0.000", "Ti -1.503 2.590 0.000", "Ti 1.509 0.871 -2.515", "Ti 1.509 0.871 2.515", "Ti 0.000 -1.742 -2.515", "Ti 0.000 -1.742 2.515", "Ti -1.509 0.871 -2.515", "Ti -1.509 0.871 2.515", "N 2.993 1.728 -1.299", "N 2.993 1.728 1.299", "N 0.000 -3.456 -1.299", "N 0.000 -3.456 1.299", "N -2.993 1.728 -1.299", "N -2.993 1.728 1.299", "N 0.000 0.000 -3.712", "N 0.000 0.000 3.712"], "at_the_reference": ["Nb 0.000 0.000 0.000", "N 1.529 0.883 1.245", "N 0.000 -1.766 1.245", "N -1.529 0.883 1.245", "N -1.527 -0.882 -1.255", "N 0.000 1.763 -1.255", "N 1.527 -0.882 -1.255", "Ti -1.501 -0.867 2.441", "Ti 0.000 1.734 2.441", "Ti 1.501 -0.867 2.441", "Ti 1.499 2.598 -0.002", "Ti -1.500 -2.597 -0.002", "Ti 2.999 -0.001 -0.002", "Ti 1.500 -2.597 -0.002", "Ti -2.999 -0.001 -0.002", "Ti -1.499 2.598 -0.002", "Ti 1.501 0.867 -2.464", "Ti 0.000 -1.733 -2.464", "Ti -1.501 0.867 -2.464", "N 2.992 -1.728 1.217", "N 0.000 3.455 1.217", "N -2.992 -1.728 1.217", "N 2.992 1.727 -1.228", "N 0.000 -3.455 -1.228", "N -2.992 1.727 -1.228", "N 0.000 0.000 3.672", "N 0.000 0.000 -3.672"]}, "run_times": ["r²SCAN relaxation of the perfect crystal, in the DFT code (2 atoms): 21 s on 8 vCPUs (AMD EPYC).", "a search of a boundary's structures on the learned potential PET-MAD (28 atoms): 35 s on 16 vCPUs (Intel Xeon).", "r²SCAN relaxation of a fault, with single points of it and of the perfect crystal, in the DFT code (28 atoms): 541 s on 16 vCPUs (AMD EPYC).", "a search of a guest's sites and forms on the learned potential PET-MAD (252 atoms): 68 s on 16 vCPUs (AMD EPYC).", "r²SCAN runs of the wide cell without a guest, in the DFT code, 2 runs (252 atoms): 291 to 843 s each on 16 vCPUs (AMD EPYC, Intel Xeon).", "r²SCAN relaxation and single point of a guest at one site, in the DFT code, 8 runs (252 atoms): 1,047 to 2,887 s each on 32 vCPUs (AMD EPYC, Intel Xeon).", "PBEsol search for the perfect crystal's volume, in the DFT code (2 atoms): 8 s on 8 vCPUs (AMD EPYC).", "PBEsol single points on r²SCAN's structures, in the DFT code, 3 runs (252 atoms): 955 to 1,521 s each on 16 vCPUs (AMD EPYC 9755, Intel Xeon 6975P-C).", "RPBE search for the perfect crystal's volume, in the DFT code (2 atoms): 6 s on 8 vCPUs (AMD EPYC).", "RPBE single points on r²SCAN's structures, in the DFT code, 3 runs (252 atoms): 1,230 to 1,621 s each on 16 vCPUs (AMD EPYC 9755, Intel Xeon 6975P-C)."]}